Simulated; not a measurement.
{"material": "Pmmn Cu₃Al(001) on R-3m B(10-11)", "family": "metals on semiconductors and insulators", "design": {"substrate": "B", "film": "Cu3Al", "fit": 1}, "method": "One abrupt interface between two stoichiometric slabs in vacuum, at 0 K, with the film strained to the substrate. Indices are on the axes of each space group's standard setting. Each crystal was relaxed beforehand in r²SCAN+rVV10 in VASP. The learned potential PET-MAD ranked its faces and endings, and with D3 chose the arrangement, and but for magnetic metals and some other magnets set the film's thinning and inner displacements and each slab's far face, which DFT holds as they are. r²SCAN+rVV10 in our DFT code (PAW, 480 eV, dipole correction) relaxed up to 6 Å on each side of the interface, and the same atoms of each slab alone, for up to three pairs of endings. The values are those of the pair with the highest work of separation less the cost of its two cuts, which is the potential's less what the bare slabs gain in DFT. Band edges are those of the unstrained bulk crystals in HSE06, plus any spin–orbit shift from r²SCAN in VASP, lined up by the atoms' potentials in each slab's middle, and followed to the interface along any field there.", "check_against_measurements": {"summary": "The barriers were compared with published measurements on 249 pairs, whatever face was measured and with a pair's two barriers related by its measured gap, and were 0.45 eV off for electrons and 0.53 for holes (root mean square), with the largest misses on wide gaps. Their differences between two substrates under one metal beat predicting none, though for electrons only narrowly without the gaps of over 5 eV, but those between two metals on one substrate didn't: they were 0.44 eV off against 0.38, though 70% of those measured at 0.2 eV or more had the right sign. The works were compared with those of 62 pairs, mostly from liquid drops on ceramics or glass and then raised by 28% (the median by which the solid metals' calculated surface energies exceed their liquids' measured surface tensions), and were 0.76 J/m² too high on average, most of all on nitrides, SiC and diamond, and their differences were worse than predicting none (1.04 against 0.54 J/m²). The dipole is unchecked. Where two metals' barriers were calculated to differ by 0.65 eV or more, the measured difference was typically a third of that, so a ranking of metals is the calculation's, and may not hold in real contacts. The 25 electron barriers that were calculated at 0.6 eV or less, with 1.5 eV or more for holes, were 0.5 eV too low on average. About a fifth of the library was added after this comparison: most of its magnets, ordered alloys and semimetals, every crystal of over 24 atoms, and those with Pr, Nd or a noble gas. Eleven electron barriers with those metals, seven of them Cr's, were then 0.77 eV off, or 0.43 without Cr on BN, which was 2.2 eV too low. Three more were stopped unfinished.", "properties": {"electron barrier": {"bar": "missed, with an error in a change of substrate of 0.63 eV, against a bar of 0.40 and 1.31 for predicting no change", "least_change_taken_as_resolved": "0.65 eV"}, "hole barrier": {"bar": "missed, with an error in a change of substrate of 0.80 eV, against a bar of 0.40 and 1.71 for predicting no change", "least_change_taken_as_resolved": "0.8 eV"}}, "failed": {"a barrier's change between two metals on one substrate": "an error of 0.44 eV, against a bar of 0.40 and 0.38 for predicting no change", "work of separation": "an error in a change of 1.04 J/m², against a bar of 0.45 and 0.54 for predicting no change"}}, "known_limit": "Against measurements of liquid metals on crystals with a gap, this method's works of separation did worse than predicting no change. They are those of ideal, clean faces, and can be many times the measured ones, above all on diamond, SiC and nitrides. Our DFT code often warns that a k-mesh, which is shifted off Γ, lacks the crystal's symmetry. For 107 bulk crystals with that warning, the HSE06 gaps were within 0.1 eV of VASP's. Its effect on the slabs is untested.", "warnings": ["Nothing tests how far the two crystals would react in time, or whether this interface could be grown. Other faces, endings or oxygen contents can give very different values."], "caution": "Some of these results are doubtful; see the notes after them.", "substrate": {"formula": "B", "space_group": "R-3m", "lattice_lengths_A": [4.896, 4.896, 12.508], "face": "(10-11)", "cells_in_the_ending": 1, "outer_planes_before_relaxing": "B₂, B₂ at 0.6 Å, B₄ at 1.5 Å, B₂ at 2.4 Å", "hse06_gap_eV": 2.05, "r2scan_rvv10_gap_without_spin_orbit_coupling_eV": 1.59, "spin_orbit_coupling_included": false, "bare_ionisation_energy_eV": 5.29, "bare_electron_affinity_eV": 3.23}, "film": {"formula": "Cu3Al", "space_group": "Pmmn", "lattice_lengths_A": [4.175, 5.096, 4.498], "face": "(001)", "cells_in_the_ending": 1, "outer_planes_before_relaxing": "Cu₂, CuAl at 0.8 Å, CuAl at 2.3 Å", "on_the_relaxed_bare_face": "each element's outermost atom lies at a depth of 0.0 Å for Cu and 0.5 Å for Al", "note": "The lattice lengths are the unstrained crystal's, and the bare levels the strained film's.", "bare_work_function_eV": 4.84}, "fit": "2 cells of Cu₃Al(001) on 2 of B(10-11), with [010] along [1-10-1], in 43.1 Å² and 144 atoms; the film is strained by +3.1% and −1.8% in the plane and +0.0% along its normal", "values": {"electron_barrier_eV": 1.39, "hole_barrier_eV": 0.67, "work_of_separation_J_per_m2": 3.45, "shortest_distance_across_A": 2.07, "interface_dipole_eV": 0.22}, "standard_errors": {"work_of_separation_J_per_m2": 0.01, "electron_barrier_eV": 0.08, "hole_barrier_eV": 0.08, "interface_dipole_eV": 0.05, "shortest_distance_across_A": 0.01}, "definitions": {"electron_barrier_eV": "The substrate's conduction edge less the Fermi level.", "hole_barrier_eV": "The Fermi level less the substrate's valence edge.", "work_of_separation_J_per_m2": "The energy to part the interface into two relaxed slabs, with the film still strained.", "shortest_distance_across_A": "The shortest distance between an atom of the substrate and one of the film.", "interface_dipole_eV": "How far joining raises the film's levels against the substrate's, from where a common vacuum level puts them.", "standard_errors": "Rough allowances for tied endings, a field in a slab, charge in r²SCAN's bands or a semimetal's gap on the k-mesh. They aren't statistical, and leave out the method's own error."}, "search": ["the learned potential PET-MAD, with D3's dispersion, relaxed 32 placings of 2 pairs of endings, and has a work of separation of 3.80 J/m² for this one", "B ends, before relaxing and in one cell of its face, in B₂, B₂ at 0.6 Å, B₄ at 1.5 Å, B₂ at 2.4 Å", "Cu₃Al ends, before relaxing and in one cell of its face, in Cu₂, CuAl at 0.8 Å, CuAl at 2.3 Å"], "other_endings": ["in the same DFT with Cu₃Al ending in CuAl, Cu₂ at 0.8 Å, Cu₂ at 2.2 Å, which ranks 0.06 J/m² behind: electron barrier 1.23 eV, hole barrier 0.82 eV, dipole +0.11 eV and work of separation 3.42 J/m², with a bare work function of 4.58 eV for Cu₃Al and Cu–B nearest across (its joined cell's furthest atom, of Al, moved 0.24 Å; less sure, for states deep in a bare slab's gap)", "another pair of endings ties with the first, in this ranking or in the potential's alone, so its values could have come first"], "bonding": "shortest distance across 2.07 Å (Cu–B, the film's atom first); contacts within 1.17 times their covalent radii and 0.7 Å of both atoms' shortest: Cu–B 25.5 per nm² at 2.07–2.30 Å, Al–B 2.3 per nm² at 2.27 Å", "structure": {"cell_A": [[2.448, 4.403, 0.0], [-7.344, 4.403, 0.0], [0.0, 0.0, 40.96]], "symbols": "B B B B B B B B B B B B B B B B B B B B B B B B B B B B B B B B B B B B B B B B B B B B B B B B B B B B B B B B B B B B B B B B B B B B B B B B B B B B B B B B B B B B B B B B B B B B B B B B Cu Cu Cu Al Al Cu Cu Cu Cu Cu Cu Al Al Cu Cu Cu Cu Cu Cu Al Al Cu Cu Cu Cu Cu Cu Al Al Cu Cu Cu Cu Cu Cu Al Al Cu Cu Cu Cu Cu Cu Al Al Cu Cu Cu", "substrate_atoms": 96, "positions_from_the_learned_potential_A": [[-4.89, 5.48, 6.68], [-4.89, 7.08, 6.73], [0.9, 1.88, 7.11], [-0.9, 1.88, 7.11], [-5.79, 4.81, 7.97], [-4.01, 4.81, 7.97], [-1.57, 3.31, 8.04], [1.57, 3.31, 8.04], [-1.0, 1.84, 8.91], [1.01, 1.84, 8.9], [-4.9, 5.31, 9.39], [-4.9, 7.1, 9.48], [0.0, 2.36, 10.51], [0.0, 4.17, 10.6], [-1.44, 3.22, 11.09], [1.44, 3.22, 11.09], [-0.87, 1.75, 11.93], [0.87, 1.75, 11.93], [-4.03, 4.65, 12.02], [-5.77, 4.65, 12.02], [1.44, 3.18, 12.86], [-1.44, 3.18, 12.86], [0.0, 2.24, 13.36], [-0.0, 4.02, 13.46], [-4.9, 8.14, 14.51], [-0.0, 1.12, 14.6], [-3.89, 4.58, 15.1], [-5.9, 4.58, 15.1], [1.58, 3.11, 15.95], [-1.58, 3.11, 15.95], [0.87, 1.61, 16.03], [-0.87, 1.61, 16.03], [-5.9, 4.54, 16.88], [-3.89, 4.54, 16.88], [-4.9, 8.0, 17.36], [-0.0, 0.99, 17.46], [-4.89, 5.07, 18.5], [-4.89, 6.87, 18.58], [-6.33, 5.94, 19.05], [-3.46, 5.94, 19.05], [-5.75, 4.46, 19.94], [-4.03, 4.46, 19.95], [-1.56, 2.96, 19.97], [1.59, 2.97, 20.0], [-3.39, 5.9, 20.78], [-6.39, 5.89, 20.79], [-4.91, 5.02, 21.37], [-4.85, 6.78, 21.4], [0.0, 5.48, 6.68], [-2.45, 2.67, 6.73], [-1.55, 6.28, 7.11], [-3.35, 6.28, 7.11], [-0.89, 4.81, 7.97], [0.89, 4.81, 7.97], [-4.02, 7.72, 8.04], [-3.32, 3.31, 8.04], [-3.45, 6.24, 8.91], [-1.44, 6.24, 8.9], [-0.0, 5.31, 9.39], [-2.45, 2.69, 9.48], [-2.45, 6.77, 10.51], [-4.9, 4.17, 10.6], [-3.89, 7.62, 11.09], [-3.45, 3.22, 11.09], [-3.32, 6.16, 11.93], [-1.58, 6.16, 11.93], [0.87, 4.65, 12.02], [-0.87, 4.65, 12.02], [-3.45, 3.18, 12.86], [-3.89, 7.58, 12.86], [-2.45, 6.64, 13.36], [-4.9, 4.02, 13.46], [-2.45, 3.74, 14.51], [-2.45, 5.53, 14.6], [1.0, 4.58, 15.1], [-1.0, 4.58, 15.1], [-3.32, 3.11, 15.95], [-4.03, 7.52, 15.95], [-1.58, 6.01, 16.03], [-3.32, 6.01, 16.03], [-1.0, 4.54, 16.88], [1.0, 4.54, 16.88], [-2.45, 3.6, 17.36], [-2.45, 5.4, 17.45], [0.0, 5.07, 18.49], [-2.44, 2.47, 18.58], [-1.43, 5.94, 19.06], [-1.01, 1.53, 19.06], [-0.86, 4.46, 19.92], [0.86, 4.46, 19.94], [-4.01, 7.37, 19.98], [-3.3, 2.97, 20.0], [-0.94, 1.49, 20.8], [-1.49, 5.9, 20.81], [-0.03, 5.0, 21.37], [-2.39, 2.39, 21.4], [-5.53, 4.75, 34.28], [-4.29, 6.96, 34.28], [-1.85, 6.95, 33.69], [-3.07, 4.75, 33.78], [-3.69, 8.06, 32.14], [-4.91, 5.85, 32.13], [-3.68, 3.66, 31.44], [-2.47, 5.85, 31.44], [-5.52, 4.76, 29.96], [-4.3, 6.95, 29.97], [-1.85, 6.96, 29.22], [-3.07, 4.75, 29.21], [-3.69, 8.06, 27.78], [-4.91, 5.86, 27.76], [-3.7, 3.64, 27.0], [-2.47, 5.85, 27.02], [-5.52, 4.75, 25.55], [-4.3, 6.96, 25.55], [-1.88, 6.94, 24.82], [-3.05, 4.71, 24.82], [-3.7, 8.05, 23.22], [-4.91, 5.84, 23.37], [-3.72, 3.63, 22.58], [-2.49, 5.83, 22.68], [-1.86, 2.55, 34.28], [-0.62, 4.76, 34.28], [1.82, 4.75, 33.69], [0.6, 2.55, 33.78], [-0.01, 5.86, 32.14], [-1.24, 3.65, 32.13], [-0.01, 1.46, 31.44], [1.2, 3.65, 31.44], [-1.85, 2.56, 29.96], [-0.63, 4.75, 29.97], [1.82, 4.76, 29.22], [0.6, 2.55, 29.21], [-0.02, 5.86, 27.78], [-1.24, 3.65, 27.76], [-0.01, 1.46, 27.02], [1.22, 3.67, 27.01], [-1.84, 2.56, 25.58], [-0.63, 4.75, 25.58], [-0.59, 0.37, 24.82], [0.57, 2.6, 24.82], [-0.01, 5.86, 23.45], [-1.25, 3.66, 23.05], [0.02, 1.48, 22.68], [1.22, 3.71, 22.58]], "relaxed_positions_A": [[-4.89, 5.48, 6.68], [-4.89, 7.08, 6.73], [0.9, 1.88, 7.11], [-0.9, 1.88, 7.11], [-5.79, 4.81, 7.97], [-4.01, 4.81, 7.97], [-1.57, 3.31, 8.04], [1.57, 3.31, 8.04], [-1.0, 1.84, 8.91], [1.01, 1.84, 8.9], [-4.9, 5.31, 9.39], [-4.9, 7.1, 9.48], [0.0, 2.36, 10.51], [0.0, 4.17, 10.6], [-1.44, 3.22, 11.09], [1.44, 3.22, 11.09], [-0.87, 1.75, 11.93], [0.87, 1.75, 11.93], [-4.03, 4.65, 12.02], [-5.77, 4.65, 12.02], [1.44, 3.18, 12.86], [-1.44, 3.18, 12.86], [0.0, 2.24, 13.36], [0.0, 4.02, 13.46], [-4.9, 8.14, 14.51], [0.0, 1.12, 14.6], [-3.89, 4.58, 15.1], [-5.9, 4.58, 15.1], [1.58, 3.11, 15.95], [-1.58, 3.11, 15.95], [0.87, 1.61, 16.03], [-0.87, 1.61, 16.03], [-5.9, 4.54, 16.88], [-3.89, 4.54, 16.88], [-4.89, 8.01, 17.38], [0.0, 0.99, 17.47], [-4.88, 5.1, 18.53], [-4.88, 6.9, 18.61], [-6.3, 5.95, 19.12], [-3.42, 5.96, 19.08], [-5.73, 4.49, 19.99], [-3.99, 4.49, 19.97], [-1.53, 3.0, 20.02], [1.61, 2.99, 20.05], [-3.36, 5.93, 20.81], [-6.35, 5.92, 20.9], [-4.82, 5.05, 21.42], [-4.83, 6.8, 21.48], [0.0, 5.48, 6.68], [-2.45, 2.67, 6.73], [-1.55, 6.28, 7.11], [-3.35, 6.28, 7.11], [-0.89, 4.81, 7.97], [0.89, 4.81, 7.97], [-4.02, 7.72, 8.04], [-3.32, 3.31, 8.04], [-3.45, 6.24, 8.91], [-1.44, 6.24, 8.9], [-0.0, 5.31, 9.39], [-2.45, 2.69, 9.48], [-2.45, 6.77, 10.51], [-4.9, 4.17, 10.6], [-3.89, 7.62, 11.09], [-3.45, 3.22, 11.09], [-3.32, 6.16, 11.93], [-1.58, 6.16, 11.93], [0.87, 4.65, 12.02], [-0.87, 4.65, 12.02], [-3.45, 3.18, 12.86], [-3.89, 7.58, 12.86], [-2.45, 6.64, 13.36], [-4.9, 4.02, 13.46], [-2.45, 3.74, 14.51], [-2.45, 5.53, 14.6], [1.0, 4.58, 15.1], [-1.0, 4.58, 15.1], [-3.32, 3.11, 15.95], [-4.03, 7.52, 15.95], [-1.58, 6.01, 16.03], [-3.32, 6.01, 16.03], [-1.0, 4.54, 16.88], [1.0, 4.54, 16.88], [-2.45, 3.61, 17.38], [-2.45, 5.39, 17.47], [0.01, 5.11, 18.53], [-2.43, 2.5, 18.61], [-1.41, 5.96, 19.13], [-0.98, 1.55, 19.07], [-0.83, 4.5, 19.99], [0.9, 4.49, 19.96], [-3.98, 7.39, 20.03], [-3.28, 2.99, 20.06], [-0.9, 1.53, 20.81], [-1.44, 5.93, 20.92], [0.09, 5.05, 21.41], [-2.34, 2.42, 21.49], [-5.74, 4.56, 34.44], [-4.5, 6.77, 34.44], [-2.06, 6.77, 33.84], [-3.28, 4.57, 33.94], [-3.9, 7.87, 32.3], [-5.12, 5.67, 32.28], [-3.89, 3.48, 31.59], [-2.68, 5.66, 31.59], [-5.73, 4.57, 30.12], [-4.51, 6.77, 30.12], [-2.06, 6.77, 29.38], [-3.28, 4.57, 29.36], [-3.9, 7.87, 27.93], [-5.12, 5.67, 27.92], [-3.91, 3.46, 27.14], [-2.67, 5.67, 27.16], [-5.72, 4.59, 25.7], [-4.51, 6.78, 25.69], [-2.09, 6.77, 24.93], [-3.27, 4.56, 24.96], [-3.91, 7.91, 23.42], [-5.1, 5.68, 23.47], [-3.93, 3.51, 22.73], [-2.65, 5.68, 22.75], [-2.07, 2.36, 34.44], [-0.83, 4.57, 34.44], [1.61, 4.57, 33.84], [0.39, 2.37, 33.94], [-0.22, 5.67, 32.3], [-1.45, 3.47, 32.28], [-0.22, 1.28, 31.59], [0.99, 3.46, 31.59], [-2.06, 2.37, 30.12], [-0.84, 4.57, 30.12], [1.61, 4.57, 29.38], [0.39, 2.37, 29.36], [-0.23, 5.67, 27.93], [-1.45, 3.47, 27.92], [-0.22, 1.27, 27.16], [1.01, 3.48, 27.14], [-2.07, 2.37, 25.72], [-0.84, 4.55, 25.7], [-0.8, 0.2, 24.97], [0.37, 2.4, 24.94], [-0.25, 5.66, 23.57], [-1.51, 3.44, 23.34], [-0.19, 1.31, 22.76], [0.98, 3.56, 22.73]], "largest_force_eV_per_A": 0.027}, "notes_on_the_results": {"warnings": ["Alone, the slab of B has states deep in its gap, as a face that isn't fully reconstructed does. Its bare levels, the dipole and the work may therefore be far from a real surface's, and so may the line-up where the crystals hardly bond."]}, "run_times": ["structure search with the learned potential PET-MAD and D3 (144 atoms): 300 s on 16 vCPUs (AMD EPYC).", "r²SCAN+rVV10 potentials and edges of a bulk crystal in our DFT code (12 atoms): 4 s on 16 vCPUs (AMD EPYC).", "HSE06 band edges of a bulk crystal in our DFT code (12 atoms): 7 s on 16 vCPUs (Intel Xeon).", "r²SCAN+rVV10 relaxation of a slab in our DFT code, 5 runs (48 to 144 atoms): 32 to 569 s each on 16 vCPUs (AMD EPYC, Intel Xeon).", "r²SCAN+rVV10 single point of a slab in our DFT code, 5 runs (48 to 144 atoms): 41 to 260 s each on 16 vCPUs (AMD EPYC)."]}